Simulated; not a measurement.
{"material": "I4/mmm WSi₂(001) on I-42d CuPN₂(101)", "family": "metals on semiconductors and insulators", "design": {"substrate": "CuPN2", "film": "WSi2", "fit": 1}, "method": "One abrupt interface between two stoichiometric slabs in vacuum, at 0 K, with the film strained to the substrate. Indices are on the axes of each space group's standard setting. Each crystal was relaxed beforehand in r²SCAN+rVV10 in VASP. The learned potential PET-MAD ranked its faces and endings, and with D3 chose the arrangement, and but for magnetic metals and some other magnets set the film's thinning and inner displacements and each slab's far face, which DFT holds as they are. r²SCAN+rVV10 in our DFT code (PAW, 480 eV, dipole correction) relaxed up to 6 Å on each side of the interface, and the same atoms of each slab alone, for up to three pairs of endings. The values are those of the pair with the highest work of separation less the cost of its two cuts, which is the potential's less what the bare slabs gain in DFT. Band edges are those of the unstrained bulk crystals in HSE06, plus any spin–orbit shift from r²SCAN in VASP, lined up by the atoms' potentials in each slab's middle, and followed to the interface along any field there.", "check_against_measurements": {"summary": "The barriers were compared with published measurements on 249 pairs, whatever face was measured and with a pair's two barriers related by its measured gap, and were 0.45 eV off for electrons and 0.53 for holes (root mean square), with the largest misses on wide gaps. Their differences between two substrates under one metal beat predicting none, though for electrons only narrowly without the gaps of over 5 eV, but those between two metals on one substrate didn't: they were 0.44 eV off against 0.38, though 70% of those measured at 0.2 eV or more had the right sign. The works were compared with those of 62 pairs, mostly from liquid drops on ceramics or glass and then raised by 28% (the median by which the solid metals' calculated surface energies exceed their liquids' measured surface tensions), and were 0.76 J/m² too high on average, most of all on nitrides, SiC and diamond, and their differences were worse than predicting none (1.04 against 0.54 J/m²). The dipole is unchecked. Where two metals' barriers were calculated to differ by 0.65 eV or more, the measured difference was typically a third of that, so a ranking of metals is the calculation's, and may not hold in real contacts. The 25 electron barriers that were calculated at 0.6 eV or less, with 1.5 eV or more for holes, were 0.5 eV too low on average. About a fifth of the library was added after this comparison: most of its magnets, ordered alloys and semimetals, every crystal of over 24 atoms, and those with Pr, Nd or a noble gas. Eleven electron barriers with those metals, seven of them Cr's, were then 0.77 eV off, or 0.43 without Cr on BN, which was 2.2 eV too low. Three more were stopped unfinished.", "properties": {"electron barrier": {"bar": "missed, with an error in a change of substrate of 0.63 eV, against a bar of 0.40 and 1.31 for predicting no change", "least_change_taken_as_resolved": "0.65 eV"}, "hole barrier": {"bar": "missed, with an error in a change of substrate of 0.80 eV, against a bar of 0.40 and 1.71 for predicting no change", "least_change_taken_as_resolved": "0.8 eV"}}, "failed": {"a barrier's change between two metals on one substrate": "an error of 0.44 eV, against a bar of 0.40 and 0.38 for predicting no change", "work of separation": "an error in a change of 1.04 J/m², against a bar of 0.45 and 0.54 for predicting no change"}}, "known_limit": "Against measurements of liquid metals on crystals with a gap, this method's works of separation did worse than predicting no change. They are those of ideal, clean faces, and can be many times the measured ones, above all on diamond, SiC and nitrides. Our DFT code often warns that a k-mesh, which is shifted off Γ, lacks the crystal's symmetry. For 107 bulk crystals with that warning, the HSE06 gaps were within 0.1 eV of VASP's. Its effect on the slabs is untested.", "warnings": ["Nothing tests how far the two crystals would react in time, or whether this interface could be grown. Other faces, endings or oxygen contents can give very different values."], "caution": "Some of these results are doubtful; see the notes after them.", "substrate": {"formula": "CuPN2", "space_group": "I-42d", "lattice_lengths_A": [4.45, 4.45, 7.667], "face": "(101)", "cells_in_the_ending": 2, "outer_planes_before_relaxing": "Cu, N at 0.5 Å, Cu at 1.0 Å, P₂N₂ at 1.8 Å", "on_the_relaxed_bare_face": "each element's outermost atom lies at a depth of 0.0 Å for Cu, 0.2 Å for N and 1.5 Å for P", "hse06_gap_eV": 3.29, "r2scan_rvv10_gap_without_spin_orbit_coupling_eV": 2.12, "spin_orbit_coupling_included": true, "bare_ionisation_energy_eV": 6.27, "bare_electron_affinity_eV": 2.98}, "film": {"formula": "WSi2", "space_group": "I4/mmm", "lattice_lengths_A": [3.204, 3.204, 7.795], "face": "(001)", "cells_in_the_ending": 1, "outer_planes_before_relaxing": "Si, W at 1.3 Å, Si at 2.6 Å", "on_the_relaxed_bare_face": "each element's outermost atom lies at a depth of 0.0 Å for Si and 1.3 Å for W", "note": "The lattice lengths are the unstrained crystal's, and the bare levels the strained film's.", "bare_work_function_eV": 4.65}, "fit": "4 cells of WSi₂(001) on 2 of CuPN₂(101), with [110] along [010], in 39.4 Å² and 116 atoms; the film is strained by −1.8% and −2.2% in the plane and +0.9% along its normal", "values": {"electron_barrier_eV": 2.04, "hole_barrier_eV": 1.25, "work_of_separation_J_per_m2": 2.86, "shortest_distance_across_A": 1.71, "interface_dipole_eV": -0.37}, "standard_errors": {}, "definitions": {"electron_barrier_eV": "The substrate's conduction edge less the Fermi level.", "hole_barrier_eV": "The Fermi level less the substrate's valence edge.", "work_of_separation_J_per_m2": "The energy to part the interface into two relaxed slabs, with the film still strained.", "shortest_distance_across_A": "The shortest distance between an atom of the substrate and one of the film.", "interface_dipole_eV": "How far joining raises the film's levels against the substrate's, from where a common vacuum level puts them."}, "search": ["the learned potential PET-MAD, with D3's dispersion, relaxed 32 placings, and has a work of separation of 2.72 J/m² for this one", "CuPN₂(101) is made neutral by a partly filled outer plane, and ends, before relaxing and in 2 cells of its face, in Cu, N at 0.5 Å, Cu at 1.0 Å, P₂N₂ at 1.8 Å", "WSi₂ ends, before relaxing and in one cell of its face, in Si, W at 1.3 Å, Si at 2.6 Å"], "other_endings": [], "bonding": "shortest distance across 1.71 Å (Si–N, the film's atom first); contacts within 1.17 times their covalent radii and 0.7 Å of both atoms' shortest: Si–N 2.5 per nm² at 1.71 Å, Si–Cu 10.1 per nm² at 2.20–2.61 Å, Si–P 2.5 per nm² at 2.33 Å, W–Cu 2.5 per nm² at 2.75 Å", "structure": {"cell_A": [[4.45, 0.0, 0.0], [0.0, 8.865, 0.0], [0.0, 0.0, 44.8]], "symbols": "Cu N Cu N N P P N N P P N N Cu Cu N N Cu Cu N N P P N N P P N N Cu Cu N N Cu Cu N N P P N N P P N N Cu Cu N N Cu Cu N N P P N N P P N N Cu Cu N N Cu Cu N N P P N N P P N N Cu N Cu Si W Si Si W Si Si W Si Si W Si Si W Si Si W Si Si W Si Si W Si Si W Si Si W Si Si W Si Si W Si", "substrate_atoms": 80, "positions_from_the_learned_potential_A": [[0.01, 6.99, 6.82], [1.55, 8.02, 6.94], [0.22, 0.45, 7.64], [3.31, 6.46, 8.27], [1.12, 2.1, 8.25], [2.21, 7.7, 8.34], [4.42, 3.33, 8.25], [0.75, 4.66, 8.93], [3.01, 0.25, 8.88], [0.01, 6.03, 9.35], [2.24, 1.66, 9.32], [1.13, 7.24, 9.59], [3.36, 2.83, 9.59], [0.01, 8.81, 10.28], [2.23, 4.38, 10.23], [3.68, 5.77, 10.82], [1.47, 1.33, 10.8], [2.22, 7.14, 11.28], [4.43, 2.68, 11.26], [3.34, 8.71, 12.08], [1.11, 4.27, 12.07], [2.22, 1.05, 12.22], [4.45, 5.48, 12.22], [0.74, 6.87, 12.72], [2.96, 2.43, 12.72], [0.0, 8.25, 13.2], [2.22, 3.82, 13.2], [1.11, 0.59, 13.35], [3.34, 5.02, 13.35], [0.0, 2.16, 14.16], [2.22, 6.6, 14.16], [3.71, 7.98, 14.64], [1.49, 3.55, 14.64], [2.22, 0.51, 15.12], [0.0, 4.94, 15.12], [3.34, 2.08, 15.93], [1.11, 6.51, 15.93], [2.22, 3.28, 16.08], [0.0, 7.71, 16.08], [0.74, 0.24, 16.57], [2.96, 4.67, 16.57], [0.0, 1.62, 17.05], [2.22, 6.06, 17.05], [1.11, 2.82, 17.2], [3.34, 7.25, 17.2], [0.0, 4.4, 18.01], [2.22, 8.83, 18.01], [3.71, 1.35, 18.49], [1.49, 5.78, 18.49], [2.22, 2.74, 18.97], [0.0, 7.17, 18.97], [3.34, 4.32, 19.78], [1.11, 8.75, 19.78], [2.22, 5.51, 19.93], [0.0, 1.08, 19.93], [0.74, 2.47, 20.41], [2.96, 6.9, 20.41], [4.44, 3.84, 20.92], [2.23, 8.3, 20.88], [1.11, 5.05, 21.06], [3.34, 0.63, 21.06], [0.04, 6.64, 21.77], [2.18, 2.19, 21.98], [3.72, 3.55, 22.37], [1.44, 8.06, 22.27], [2.19, 4.9, 22.84], [4.42, 0.56, 22.93], [3.3, 6.54, 23.39], [1.11, 2.03, 23.75], [2.18, 7.74, 23.7], [0.02, 3.26, 23.85], [0.74, 4.68, 24.31], [2.94, 0.18, 24.3], [4.34, 6.09, 24.6], [2.32, 1.58, 24.94], [1.01, 7.27, 24.73], [3.33, 2.86, 24.92], [2.1, 4.2, 25.95], [3.36, 5.91, 25.85], [1.97, 7.33, 26.37], [2.83, 1.49, 37.98], [0.6, 1.49, 36.64], [2.82, 1.49, 35.4], [0.6, 1.49, 34.08], [2.82, 1.49, 32.77], [0.58, 1.5, 31.46], [2.77, 1.48, 30.12], [0.53, 1.5, 28.9], [2.57, 1.45, 27.4], [2.83, 5.92, 37.98], [0.6, 5.92, 36.64], [2.82, 5.92, 35.4], [0.6, 5.92, 34.08], [2.82, 5.92, 32.77], [0.62, 5.92, 31.47], [2.89, 5.91, 30.15], [0.69, 5.93, 28.96], [3.21, 5.81, 27.55], [0.6, 3.71, 37.98], [2.82, 3.71, 36.64], [0.6, 3.7, 35.4], [2.82, 3.7, 34.08], [0.6, 3.71, 32.77], [2.82, 3.7, 31.46], [0.6, 3.7, 30.14], [2.82, 3.69, 28.82], [0.59, 3.68, 27.56], [0.6, 8.14, 37.98], [2.82, 8.14, 36.64], [0.6, 8.14, 35.4], [2.82, 8.14, 34.08], [0.6, 8.14, 32.77], [2.82, 8.14, 31.47], [0.58, 8.15, 30.18], [2.8, 8.14, 28.86], [0.49, 8.22, 27.68]], "relaxed_positions_A": [[0.01, 6.99, 6.82], [1.55, 8.02, 6.94], [0.22, 0.45, 7.64], [3.31, 6.46, 8.27], [1.12, 2.1, 8.25], [2.21, 7.7, 8.34], [4.42, 3.33, 8.25], [0.75, 4.66, 8.93], [3.01, 0.25, 8.88], [0.01, 6.03, 9.35], [2.24, 1.66, 9.32], [1.13, 7.24, 9.59], [3.36, 2.83, 9.59], [0.01, 8.81, 10.28], [2.23, 4.38, 10.23], [3.68, 5.77, 10.82], [1.47, 1.33, 10.8], [2.22, 7.14, 11.28], [4.43, 2.68, 11.26], [3.34, 8.71, 12.08], [1.11, 4.27, 12.07], [2.22, 1.05, 12.22], [4.45, 5.48, 12.22], [0.74, 6.87, 12.72], [2.96, 2.43, 12.72], [0.0, 8.25, 13.2], [2.22, 3.82, 13.2], [1.11, 0.59, 13.35], [3.34, 5.02, 13.35], [0.0, 2.16, 14.16], [2.22, 6.6, 14.16], [3.71, 7.98, 14.64], [1.49, 3.55, 14.64], [2.22, 0.51, 15.12], [0.0, 4.94, 15.12], [3.34, 2.08, 15.93], [1.11, 6.51, 15.93], [2.22, 3.28, 16.08], [0.0, 7.71, 16.08], [0.74, 0.24, 16.57], [2.96, 4.67, 16.57], [0.0, 1.62, 17.05], [2.22, 6.06, 17.05], [1.11, 2.82, 17.2], [3.34, 7.25, 17.2], [0.0, 4.4, 18.01], [2.22, 8.83, 18.01], [3.71, 1.35, 18.49], [1.49, 5.78, 18.49], [2.22, 2.74, 18.97], [0.0, 7.17, 18.97], [3.34, 4.32, 19.78], [1.11, 8.75, 19.78], [2.22, 5.51, 19.93], [0.0, 1.08, 19.93], [0.74, 2.47, 20.41], [2.96, 6.9, 20.41], [4.44, 3.85, 20.92], [2.22, 8.29, 20.88], [1.12, 5.05, 21.06], [3.33, 0.63, 21.06], [0.02, 6.62, 21.81], [2.18, 2.2, 21.93], [3.72, 3.56, 22.37], [1.44, 8.03, 22.29], [2.15, 4.89, 22.86], [4.41, 0.55, 22.86], [3.3, 6.51, 23.47], [1.08, 2.04, 23.73], [2.19, 7.72, 23.72], [-0.02, 3.27, 23.85], [0.72, 4.66, 24.35], [2.94, 0.19, 24.26], [4.36, 6.09, 24.66], [2.28, 1.57, 24.82], [1.05, 7.25, 24.79], [3.31, 2.83, 24.94], [2.15, 4.25, 26.0], [3.43, 5.96, 25.98], [2.03, 7.42, 26.47], [3.01, 1.6, 38.18], [0.78, 1.6, 36.85], [3.0, 1.6, 35.6], [0.78, 1.6, 34.28], [3.0, 1.6, 32.97], [0.78, 1.6, 31.66], [2.97, 1.6, 30.3], [0.75, 1.59, 29.13], [2.06, 1.09, 27.1], [3.01, 6.03, 38.18], [0.78, 6.03, 36.85], [3.0, 6.03, 35.6], [0.78, 6.03, 34.28], [3.0, 6.03, 32.97], [0.8, 6.03, 31.66], [3.1, 6.01, 30.34], [0.9, 6.05, 29.1], [3.35, 5.89, 27.69], [0.78, 3.81, 38.18], [3.0, 3.81, 36.85], [0.78, 3.81, 35.6], [3.0, 3.81, 34.28], [0.78, 3.81, 32.97], [3.0, 3.8, 31.65], [0.78, 3.83, 30.33], [3.0, 3.84, 29.01], [0.76, 3.64, 27.69], [0.78, 8.25, 38.18], [3.0, 8.25, 36.85], [0.78, 8.24, 35.6], [3.0, 8.24, 34.28], [0.78, 8.25, 32.97], [2.98, 8.25, 31.66], [0.71, 8.24, 30.35], [2.91, 8.21, 28.95], [0.51, 8.37, 27.75]], "largest_force_eV_per_A": 0.068}, "notes_on_the_results": {"warnings": ["Alone, the slab of CuPN₂ has states deep in its gap, as a face that isn't fully reconstructed does. Its bare levels, the dipole and the work may therefore be far from a real surface's, and so may the line-up where the crystals hardly bond.", "The joined cell has rearranged, moving an atom of Si in WSi₂ by 1.2 Å, and another search could end elsewhere."]}, "run_times": ["structure search with the learned potential PET-MAD and D3 (116 atoms): 238 s on 16 vCPUs (Intel Xeon).", "r²SCAN+rVV10 potentials and edges of a bulk crystal in our DFT code (8 atoms): 6 s on 16 vCPUs (AMD EPYC).", "HSE06 band edges of a bulk crystal in our DFT code (8 atoms): 8 s on 16 vCPUs (AMD EPYC).", "r²SCAN+rVV10 relaxation of a slab in our DFT code, 3 runs (36 to 116 atoms): 74 to 268 s each on 16 vCPUs (AMD EPYC, Intel Xeon).", "r²SCAN+rVV10 single point of a slab in our DFT code, 3 runs (36 to 116 atoms): 30 to 221 s each on 16 vCPUs (AMD EPYC)."]}